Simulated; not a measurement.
{"series": "Pairs of Ta on a site of Hf with a defect on a site of O in polar Hf0.5Zr0.5O2 with its cations ordered, at the charge +1", "what_changes": "the partner", "about": "These values are gathered from the members' own records, and the series may have further members that aren't given here. A pair of members is compared in the methods that have both. The methods disagree on it if two put it in opposite orders, each by more than any stated margin, and it's otherwise too close to tell if one is within that margin. Signs are counted likewise. A percentage is null where the mean size is within the margin. Agreement between methods doesn't show that they're right.", "quantities": [{"quantity": "the relaxation volume with the Fermi level tied to the conduction band's edge, in Å³", "methods_and_checks": ["Plane-wave PAW DFT, from supercells' stresses, with each method on its own lattice. Against measurements, and as a share of their mean size, HSE06 missed the volumes of 12 dopants in Si, Ge, GaAs and diamond by 20% on average, the pressure shifts of 16 levels in Si, Ge, GaAs and InP by 19%, and the traceless dipoles of 6 defects in Si and diamond by 26%, with every clear sign right. Most of those levels' shifts are largely the band's own. No other host was checked, and so no oxide or nitride."], "members": [{"member": "F on a site of O", "note": "In the search this pair lay above its separated parts at every Fermi level, so it isn't bound, and would last only while they can't move.", "HSE06": 0.8, "DD-r²SCAN": 1.2, "r²SCAN": 1.1}, {"member": "a vacancy of O", "HSE06": -3.5, "DD-r²SCAN": -3.0, "r²SCAN": -3.1}], "agreement": {"margin": 0.7, "all methods": {"on_each_member's_sign": {"agree": 2, "disagree": 0}, "on_each_pair's_order": {"agree": 1, "disagree": 0}}, "DD-r²SCAN against HSE06": {"on_each_member's_sign": {"agree": 2, "disagree": 0}, "on_each_pair's_order": {"agree": 1, "disagree": 0}, "mean_difference": 0.45, "mean_absolute_difference_as_percent_of_the_mean_size": 20.9, "mean_absolute_difference_in_changes_between_members_as_percent_of_their_mean_size": 2.3}, "r²SCAN against HSE06": {"on_each_member's_sign": {"agree": 2, "disagree": 0}, "on_each_pair's_order": {"agree": 1, "disagree": 0}, "mean_difference": 0.35, "mean_absolute_difference_as_percent_of_the_mean_size": 16.3, "mean_absolute_difference_in_changes_between_members_as_percent_of_their_mean_size": 2.3}}}]}